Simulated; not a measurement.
{"property": "how strain changes a point defect's energies", "host": "fluorite-type CaF2", "formula": "CaF2", "defect": "Na on a site of Ca paired with an interstitial F", "symbol": "Na_Ca–F_i", "method": "Plane-wave PAW DFT in our DFT code, in a supercell of 120 sites with one k-point away from Γ, Gaussian smearing of 0.01 eV and no symmetry, at 0 K and without vibrations, dispersion or spin–orbit coupling. Each charge starts from its own lowest site, structure and spin, which a search of many sites, rebonded shapes and random moves had found in r²SCAN and HSE06, without strain and with an older build. HSE06 relaxed the atoms to 0.005 eV/Å without strain, and to 0.01 at each strain of the series. DD-r²SCAN and r²SCAN each moved the atoms again, without strain. Each method has its own lattice and elastic constants, and its cutoff's middle is 510 eV in HSE06, 570 eV in DD-r²SCAN and 570 eV in r²SCAN. DD-r²SCAN is a dielectric-dependent global hybrid on r²SCAN, whose 45.6% of exact exchange is the inverse of r²SCAN's optical permittivity. G₀W₀ gives only the slope of the host's gap, on r²SCAN's orbitals and lattice and among 4×4×4 k-points. Each relaxed cell was searched for lower electronic states, with an open shell's net spin held. A strained one starts from the unstrained structure and magnetic order, so another form may come lower under strain. Dipoles come from the stress less the perfect supercell's, averaged over the defect's own symmetry. Charged formation energies have Kumagai and Oba's correction, with r²SCAN's static permittivity and its slope in the strain. Their dipoles take the band edge's own slope, in place of the program's estimated offset.", "known_error": "Against measurements, and as a share of their mean size, HSE06 missed the volumes of 12 dopants in Si, Ge, GaAs and diamond by 20% on average, the pressure shifts of 16 levels in Si, Ge, GaAs and InP by 19%, and the traceless dipoles of 6 defects in Si and diamond by 26%, with every clear sign right. Most of those levels' shifts are largely the band's own. No other host was checked, and so no oxide or nitride.", "definitions": "Strain and stress are positive in tension. The conventional cell's a lies along x and its b in the plane of x and y, and tensors are listed as xx, yy, zz, yz, xz and xy. The elastic dipole is minus the formation energy's slope in the strain, with the atoms' chemical potentials fixed. The relaxation volume is that energy's slope in the pressure, where 1 Å³ is 6.24 meV/GPa. It's the crystal's change of volume at a fixed number of sites. An atom's listed neighbours are only its nearest, and may leave out bonds that are over about a tenth longer. A charged defect's values depend on where its electrons go, and have the Fermi level tied to the valence band's top unless they name the conduction band. Where a strain splits either edge, dipoles and slopes take its mean, while the series takes the highest valence state and the lowest conduction one. Under biaxial strain the crystal is a film on the named plane with a free face, and under uniaxial stress a bar along the named direction with free sides, both by linear elasticity. Planes or directions that are alike in HSE06 are listed apart where another method tells them apart. They may be alike only by chance. Otherwise that method's state has less symmetry, or a slight distortion was averaged away in HSE06, and then which of them is singled out is arbitrary. Slopes are for the printed orientation under each equivalent plane or direction. The series takes at each sign the one that lowers the energy most, as if the defect could turn. Each charge is oriented and turned by itself, so the difference of two charges' printed slopes needn't be a level's.", "notes": ["By the search it can also take the charge -2 and -1, at which it wasn't strained.", "All the methods share a supercell and k-point that needn't have the host's symmetry. Where an unpaired electron has nearly equal orbitals to choose from, that can pick one or turn the dipole."], "host_crystal": {"space_group": "Fm-3m", "a_b_c_Å": {"HSE06": [5.468, 5.468, 5.468], "DD-r²SCAN": [5.404, 5.404, 5.404], "r²SCAN": [5.438, 5.438, 5.438]}, "volume_per_atom_Å3": {"HSE06": 13.62, "DD-r²SCAN": 13.15, "r²SCAN": 13.4}, "bulk_modulus_GPa": {"HSE06": 83, "DD-r²SCAN": 95, "r²SCAN": 89}, "elastic_constants_in_HSE06_GPa": {"C11": 165, "C12": 43, "C44": 32}, "band_gap_eV": {"HSE06": 9.34, "DD-r²SCAN": 12.89, "r²SCAN": 8.03}, "gap_under_pressure_meV_per_GPa": {"HSE06": 76.0, "DD-r²SCAN": 70.9, "r²SCAN": 67.1, "G₀W₀": 65.9}, "dipole_to_add_per_unit_charge_for_the_conduction_band_in_HSE06_eV": [6.3, 6.3, 6.3, 0.0, 0.0, 0.0]}, "states": [{"charge": 1, "net_spin_μB": 1, "structure_in_HSE06": {"point_group_within_0.04_Å": "1", "in_words": "One Na has 7 F at 2.19 to 2.46 Å, and lies 0.55 Å from a site of Ca, which in the perfect crystal has 8 neighbours at a mean 2.37 Å. One F lies between the sites, with 1 F at 1.49 Å, 1 Na at 2.27 Å and 1 Ca at 2.39 Å. The host's other largest moves are F by 0.56 Å, F by 0.42 Å and F by 0.39 Å. The largest moments, in μB, are 0.49 on F and 0.48 on F.", "nearest_atoms_Å": ["F 0.90 0.21 -0.66", "Na -0.90 -0.21 0.66", "F 0.82 1.69 -0.55", "F -1.83 -1.63 2.04", "F -1.82 1.28 2.01", "F -1.78 -1.59 -0.85", "F -1.77 1.28 -0.89", "F 0.93 -1.13 1.88", "Ca 2.53 -0.26 -2.34", "F 0.95 0.81 1.92"]}, "Bader_charges_and_volumes_in_HSE06": "Na +0.90 e and 7.6 Å³; F -0.05 e and 10.7 Å³; the perfect host's Ca +1.71 e and 11.4 Å³; the perfect host's F -0.86 e and 14.6 Å³", "elastic_dipole_eV": {"HSE06": [9.6, 5.9, 9.3, 0.5, -0.2, 0.0], "DD-r²SCAN": [9.5, 7.8, 9.4, 0.9, 0.2, -0.2], "r²SCAN": [9.7, 4.9, 9.2, 0.0, 0.0, 0.1]}, "relaxation_volume_Å3": {"HSE06": 15.9, "DD-r²SCAN": 15.1, "r²SCAN": 14.2}, "relaxation_volume_with_the_Fermi_level_at_the_conduction_band_Å3": {"HSE06": 28.1, "DD-r²SCAN": 26.5, "r²SCAN": 25.0}, "slopes_of_the_formation_energy": {"meV_per_%_of_biaxial_strain": {"(0 0 1)": {"HSE06": -106, "DD-r²SCAN": -120, "r²SCAN": -94}, "(0 1 0)": {"HSE06": -158, "DD-r²SCAN": -145, "r²SCAN": -162}, "(1 0 0)": {"HSE06": -103, "DD-r²SCAN": -119, "r²SCAN": -86}}, "meV_per_%_of_strain_under_uniaxial_stress": {"[1 1 0]": {"HSE06": -27, "DD-r²SCAN": -30, "r²SCAN": -26}, "[1 -1 0]": {"HSE06": -28, "DD-r²SCAN": -36, "r²SCAN": -23}, "[1 0 -1]": {"HSE06": -44, "DD-r²SCAN": -38, "r²SCAN": -43}, "[0 1 1]": {"HSE06": -34, "DD-r²SCAN": -45, "r²SCAN": -23}, "[1 0 1]": {"HSE06": -38, "DD-r²SCAN": -42, "r²SCAN": -43}, "[0 1 -1]": {"HSE06": -19, "DD-r²SCAN": -20, "r²SCAN": -23}}}}, {"charge": 0, "net_spin_μB": 0, "structure_in_HSE06": {"point_group_within_0.1_Å": "m", "in_words": "One Na has 5 F at 2.19 to 2.36 Å and 2 F at 2.59 to 2.60 Å, and lies 0.42 Å from a site of Ca, which in the perfect crystal has 8 neighbours at a mean 2.37 Å. One F lies between the sites, with 1 F at 1.47 Å, 1 Na at 2.24 Å and 1 Ca at 2.39 Å. The host's other largest moves are F by 0.56 Å.", "nearest_atoms_Å": ["F 0.77 0.27 -0.77", "Na -0.77 -0.27 0.77", "F 0.72 1.74 -0.72", "F -1.98 -1.61 1.99", "F -1.93 1.25 1.92", "F 0.88 -1.55 1.87", "F -1.86 -1.56 -0.88", "Ca 2.41 -0.27 -2.41", "F 0.97 1.30 1.88", "F -1.88 1.31 -0.97"]}, "Bader_charges_and_volumes_in_HSE06": "Na +0.91 e and 8.0 Å³; F -0.06 e and 11.0 Å³", "elastic_dipole_eV": {"HSE06": [6.6, 7.6, 6.6, 0.3, 0.3, -0.3], "DD-r²SCAN": [6.4, 9.2, 6.4, 0.5, 0.4, -0.5], "r²SCAN": [6.8, 6.9, 6.8, 0.1, 0.1, -0.1]}, "relaxation_volume_Å3": {"HSE06": 13.4, "DD-r²SCAN": 12.4, "r²SCAN": 12.2}, "slopes_of_the_formation_energy": {"meV_per_%_of_biaxial_strain": {"(0 0 1), (1 0 0)": {"HSE06": -108, "DD-r²SCAN": -120, "r²SCAN": -98}, "(0 1 0)": {"HSE06": -93, "DD-r²SCAN": -77, "r²SCAN": -96}}, "meV_per_%_of_strain_under_uniaxial_stress": {"[1 1 0], [0 1 -1]": {"HSE06": -23, "DD-r²SCAN": -27, "r²SCAN": -24}, "[1 -1 0], [0 1 1]": {"HSE06": -33, "DD-r²SCAN": -40, "r²SCAN": -28}, "[1 0 -1]": {"HSE06": -20, "DD-r²SCAN": -15, "r²SCAN": -24}, "[1 0 1]": {"HSE06": -28, "DD-r²SCAN": -27, "r²SCAN": -27}}}}], "levels": [{"transition": "(+1/0)", "notes": ["In r²SCAN it lies outside the gap."], "above_the_valence_band_eV": {"HSE06": 0.83, "DD-r²SCAN": 2.78, "r²SCAN": -0.12}, "growth_of_its_distance_from_the_valence_band_meV_per_GPa": {"HSE06": -16, "DD-r²SCAN": -17, "r²SCAN": -13}, "growth_of_its_distance_from_the_conduction_band_meV_per_GPa": {"HSE06": 92, "DD-r²SCAN": 88, "r²SCAN": 80}}], "agreement_of_the_methods": "Each of the defect's volumes and slopes has 3 methods. Of the 20 that aren't close to zero, they agree on every sign, and their range is a median 15% of the largest size. They agree on the order of the charges' volumes. With r²SCAN in VASP at 600 eV, on the same lattice, elastic constants and k-points, the relaxation volume of the charge 0 is 12.1 Å³ against 12.2, which differs by 1% of the host's volume per atom. Its dipole's components change by up to 0.1 eV and its principal values by 0.1, of at most 7.0.", "series_in_HSE06": {"hydrostatic_pressure": {"volume_change_%": [-1.5, 0.0, 1.5], "pressure_GPa": [1.3, 0.0, -1.21], "band_gap_eV": [9.437, 9.341, 9.246], "charge_+1": {"change_in_formation_energy_meV": [123, 0, -124], "the_same_at_the_conduction_band_meV": [219, 0, -219], "mean_distance_from_Na_to_its_6_nearest_F_Å": [2.252, 2.267, 2.283], "mean_distance_from_F_to_its_1_nearest_F_Å": [1.49, 1.486, 1.484]}, "charge_0": {"change_in_formation_energy_meV": [104, 0, -105], "mean_distance_from_Na_to_its_5_nearest_F_Å": [2.262, 2.275, 2.289], "mean_distance_from_F_to_its_1_nearest_F_Å": [1.467, 1.466, 1.466]}, "(+1/0)_above_the_valence_band_eV": [0.811, 0.83, 0.849]}, "biaxial_strain_on_(0 0 1)_unless_another_is_named": {"strain_%": [-2.0, -1.0, 0.0, 1.0, 2.0], "stress_GPa": [-3.94, -1.91, 0.0, 1.8, 3.49], "volume_change_per_unit_strain": 1.48, "band_gap_eV": [9.45, 9.402, 9.341, 9.188, 9.03], "rise_of_the_valence_top_beyond_its_mean_slope_meV": [63, 29, 0, 56, 113], "charge_+1": {"plane": ["(1 0 0)", "(1 0 0)", null, "(0 1 0)", "(0 1 0)"], "change_in_formation_energy_meV": [255, 129, 0, -105, -216], "the_same_at_the_conduction_band_meV": [365, 190, 0, -257, -526], "mean_distance_from_Na_to_its_6_nearest_F_Å": [2.239, 2.253, 2.267, 2.284, 2.302], "mean_distance_from_F_to_its_1_nearest_F_Å": [1.5, 1.492, 1.486, 1.487, 1.489]}, "charge_0": {"plane": ["(0 1 0)", "(0 1 0)", null, "(0 0 1)", "(0 0 1)"], "change_in_formation_energy_meV": [175, 90, 0, -110, -224], "mean_distance_from_Na_to_its_5_nearest_F_Å": [2.244, 2.259, 2.275, 2.287, 2.299], "mean_distance_from_F_to_its_1_nearest_F_Å": [1.456, 1.462, 1.466, 1.461, 1.455]}, "(+1/0)_above_the_valence_band_eV": [0.75, 0.792, 0.83, 0.825, 0.822]}, "uniaxial_stress_along_[1 1 0]_unless_another_is_named": {"strain_%": [-1.0, 0.0, 1.0], "stress_GPa": [-0.98, 0.0, 0.94], "volume_change_per_unit_strain": 0.38, "band_gap_eV": [9.358, 9.341, 9.302], "rise_of_the_valence_top_beyond_its_mean_slope_meV": [7, 0, 14], "charge_+1": {"direction": ["[0 1 -1]", null, "[1 0 -1]"], "change_in_formation_energy_meV": [25, 0, -30], "the_same_at_the_conduction_band_meV": [42, 0, -69], "mean_distance_from_Na_to_its_6_nearest_F_Å": [2.261, 2.267, 2.274], "mean_distance_from_F_to_its_1_nearest_F_Å": [1.485, 1.486, 1.491]}, "charge_0": {"direction": ["[1 0 -1]", null, "[1 -1 0]"], "change_in_formation_energy_meV": [19, 0, -34], "mean_distance_from_Na_to_its_5_nearest_F_Å": [2.267, 2.275, 2.282], "mean_distance_from_F_to_its_1_nearest_F_Å": [1.462, 1.466, 1.465]}, "(+1/0)_above_the_valence_band_eV": [0.825, 0.83, 0.826]}}, "run_times": ["HSE06 relaxation and search for lower states of the perfect supercell, in our DFT code (120 atoms): 22 s on one H200.", "HSE06 relaxation and search for lower states, in our DFT code, 2 runs (121 atoms): 26 to 45 s each on one H100.", "HSE06 relaxations and searches for lower states under strain of the perfect supercell, in our DFT code, 7 runs (120 atoms): 34 to 66 s each on one H200.", "HSE06 relaxations and searches for lower states under strain, in our DFT code, 2 runs (121 atoms): 153 to 155 s each on one H100.", "DD-r²SCAN relaxation and search for lower states of the perfect supercell, in our DFT code (120 atoms): 37 s on one H200.", "DD-r²SCAN relaxation and search for lower states, in our DFT code, 2 runs (121 atoms): 43 to 64 s each on one H100.", "r²SCAN relaxation and search for lower states of the perfect supercell, in our DFT code (120 atoms): 142 s on 8 vCPUs (AMD EPYC).", "r²SCAN relaxation and search for lower states, in our DFT code, 2 runs (121 atoms): 324 to 341 s each on 8 vCPUs (AMD EPYC 9755)."]}